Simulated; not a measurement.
{"series": "Adsorption of SiMe4 on monoclinic HfO₂(001)", "what_changes": "how the surface is ended", "about": "These values are gathered from the members' own records, and the series may have further members that aren't given here. A pair of members is compared in the methods that have both. The methods disagree on it if two put it in opposite orders, each by more than any stated margin, and it's otherwise too close to tell if one is within that margin. Signs are counted likewise. A percentage is null where the mean size is within the margin. Agreement between methods doesn't show that they're right.", "quantities": [{"quantity": "adsorption energy, in eV", "methods_and_checks": ["Plane-wave PAW DFT, with one adsorbate in a periodic slab's cell. A learned potential proposed the poses, r²SCAN+rVV10 relaxed the best, and the other functionals took its lowest structure, which they relaxed again on metals and left as it was elsewhere, so another form may be lower in them. Each value is for the lowest structure found in which the adsorbate stays whole, counted from the clean slab and the free adsorbate, and is negative for binding. A member that reacted in every start, or in effect in its lowest structure, is missing. Reactions weren't searched for and no barrier was calculated, so a member with no remark on a lower product may be only metastable too. Members can also differ in their cell, as each one's coverage shows, and unlike surfaces in their slab's thickness and in how fully they're ended."], "members": [{"member": "bare monoclinic HfO₂(001)", "note": "0.9 per nm²; C bonded to the surface's Hf at 2.75 Å; counted from a metastable form of the clean slab; its class is unchecked against measurements", "r²SCAN+rVV10": -0.67, "rev-vdW-DF2": -0.48, "RPBE-D3": -0.5, "HSE06-D3": -0.77, "ωB97M-V": -0.71}, {"member": "fluorinated monoclinic HfO₂(001), with 7.6 bridging F per nm²", "note": "0.9 per nm²; C bonded to the surface's Hf at 2.81 Å; counted from a metastable form of the clean slab; its class is unchecked against measurements", "r²SCAN+rVV10": -0.62, "rev-vdW-DF2": -0.47, "RPBE-D3": -0.52, "HSE06-D3": -0.71, "ωB97M-V": -0.66}, {"member": "aminated monoclinic HfO₂(001), with 3.8 bridging NH₂ and 3.8 bridging OH per nm²", "note": "0.9 per nm²; no bond to the surface; counted from a metastable form of the clean slab; its class is unchecked against measurements", "r²SCAN+rVV10": -0.5, "rev-vdW-DF2": -0.38, "RPBE-D3": -0.53, "HSE06-D3": -0.62, "ωB97M-V": -0.55}, {"member": "hydroxylated monoclinic HfO₂(001), with 7.6 bridging OH per nm²", "note": "0.9 per nm²; no bond to the surface; its class is unchecked against measurements", "r²SCAN+rVV10": -0.53, "rev-vdW-DF2": -0.43, "RPBE-D3": -0.57, "HSE06-D3": -0.64, "ωB97M-V": -0.57}], "agreement": {"margin": 0.05, "all methods": {"on_each_member's_sign": {"agree": 4, "disagree": 0}, "on_each_pair's_order": {"agree": 0, "disagree": 1, "too_close_to_tell": 5}}, "rev-vdW-DF2 against r²SCAN+rVV10": {"on_each_member's_sign": {"agree": 4, "disagree": 0}, "on_each_pair's_order": {"agree": 2, "disagree": 0, "too_close_to_tell": 4}, "mean_difference": 0.14, "mean_absolute_difference_as_percent_of_the_mean_size": 24.1, "mean_absolute_difference_in_changes_between_members_as_percent_of_their_mean_size": 50.0}, "RPBE-D3 against r²SCAN+rVV10": {"on_each_member's_sign": {"agree": 4, "disagree": 0}, "on_each_pair's_order": {"agree": 0, "disagree": 1, "too_close_to_tell": 5}, "mean_difference": 0.05, "mean_absolute_difference_as_percent_of_the_mean_size": 14.7, "mean_absolute_difference_in_changes_between_members_as_percent_of_their_mean_size": 126.7}, "HSE06-D3 against r²SCAN+rVV10": {"on_each_member's_sign": {"agree": 4, "disagree": 0}, "on_each_pair's_order": {"agree": 4, "disagree": 0, "too_close_to_tell": 2}, "mean_difference": -0.105, "mean_absolute_difference_as_percent_of_the_mean_size": 18.1, "mean_absolute_difference_in_changes_between_members_as_percent_of_their_mean_size": 16.7}, "ωB97M-V against r²SCAN+rVV10": {"on_each_member's_sign": {"agree": 4, "disagree": 0}, "on_each_pair's_order": {"agree": 4, "disagree": 0, "too_close_to_tell": 2}, "mean_difference": -0.0425, "mean_absolute_difference_as_percent_of_the_mean_size": 7.3, "mean_absolute_difference_in_changes_between_members_as_percent_of_their_mean_size": 5.0}}}]}